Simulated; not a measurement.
{"material": "I4/mmm Nd₂O₂Te(103) on Pnma LaYO₃(100)", "family": "junctions of semiconductors and insulators", "design": {"substrate": "LaYO3", "film": "Nd2O2Te", "fit": 1}, "method": "One abrupt interface between two stoichiometric slabs in vacuum, at 0 K, with the film strained to the substrate. Indices are on the axes of each space group's standard setting. Each crystal was relaxed beforehand in r²SCAN+rVV10 in VASP. The learned potential PET-MAD ranked its faces and endings, and with D3 chose the arrangement, and but for magnetic metals and some other magnets set the film's thinning and inner displacements and each slab's far face, which DFT holds as they are. r²SCAN+rVV10 in our DFT code (PAW, 480 eV, dipole correction) relaxed up to 6 Å on each side of the interface, and the same atoms of each slab alone, for up to three pairs of endings. The values are those of the pair with the highest work of separation less the cost of its two cuts, which is the potential's less what the bare slabs gain in DFT. Band edges are those of the unstrained bulk crystals in HSE06, plus any spin–orbit shift from r²SCAN in VASP, lined up by the atoms' potentials in each slab's middle, and followed to the interface along any field there.", "check_against_measurements": {"summary": "The valence offsets were compared with published measurements on 103 pairs, whatever face was measured, and the conduction offsets on 40, many of them derived from measured gaps. They were 0.91 and 0.93 eV off (root mean square). Half of the valence offsets were within 0.38 eV, but 19 missed by over 1 eV, and the worst by 3.9 eV. Sorted afterwards, those with a face that is said to be made neutral by a partly filled plane, or with a warning of a field, did no better than predicting no change, and those with a gap of over 6 eV were about 1.2 eV off. The work and the dipole are unchecked. About a fifth of the library was added after this comparison: most of its magnets, ordered alloys and semimetals, every crystal of over 24 atoms, and those with Pr, Nd or a noble gas.", "properties": {"valence offset": {"bar": "missed, with a mean error in a change of 0.92 eV, against a bar of 0.35 and 1.76 for predicting no change", "least_change_taken_as_resolved": "0.95 eV"}, "conduction offset": {"bar": "missed, with a mean error in a change of 0.70 eV, against a bar of 0.35 and 1.42 for predicting no change", "least_change_taken_as_resolved": "0.95 eV"}}}, "warnings": ["The 4f electrons of Nd are held in the core, as for a trivalent atom, by pslibrary's PAW files with an added f projector that was set by agreement with VASP.", "In real Nd₂O₂Te, 4f levels can lie inside this gap, which may then be narrower, and neither code has them.", "Nothing tests how far the two crystals would react in time, or whether this interface could be grown. Other faces, endings or oxygen contents can give very different values."], "substrate": {"formula": "LaYO3", "space_group": "Pnma", "lattice_lengths_A": [6.075, 8.487, 5.868], "face": "(100)", "cells_in_the_ending": 1, "outer_planes_before_relaxing": "O₂, LaO at 0.8 Å, Y₂ at 1.2 Å, LaO at 1.5 Å", "on_the_relaxed_bare_face": "each element's outermost atom lies at a depth of 0.0 Å for O, 0.7 Å for La and 0.8 Å for Y", "hse06_gap_eV": 6.36, "r2scan_rvv10_gap_without_spin_orbit_coupling_eV": 4.99, "spin_orbit_coupling_included": true, "bare_ionisation_energy_eV": 6.53, "bare_electron_affinity_eV": 0.17}, "film": {"formula": "Nd2O2Te", "space_group": "I4/mmm", "lattice_lengths_A": [4.046, 4.046, 12.863], "face": "(103)", "cells_in_the_ending": 1, "outer_planes_before_relaxing": "O, Nd₂Te at 0.7 Å, O at 1.5 Å, O at 2.9 Å", "on_the_relaxed_bare_face": "each element's outermost atom lies at a depth of 0.0 Å for O, 0.8 Å for Nd and 0.8 Å for Te", "note": "The lattice lengths are the unstrained crystal's, and the bare levels the strained film's.", "hse06_gap_eV": 2.17, "r2scan_rvv10_gap_without_spin_orbit_coupling_eV": 1.97, "spin_orbit_coupling_included": true, "bare_ionisation_energy_eV": 4.41, "bare_electron_affinity_eV": 2.23}, "fit": "3 cells of Nd₂O₂Te(103) on 2 of LaYO₃(100), with [33-1] along [01-1], in 99.6 Å² and 225 atoms; the film is strained by −3.3% and −4.0% in the plane and +3.7% along its normal", "values": {"valence_offset_eV": 2.46, "conduction_offset_eV": -1.72, "work_of_separation_J_per_m2": 1.22, "shortest_distance_across_A": 2.29, "interface_dipole_eV": 0.34, "alignment": "straddling (type I), with the lower conduction edge in Nd₂O₂Te and the higher valence edge in Nd₂O₂Te"}, "standard_errors": {}, "definitions": {"valence_offset_eV": "The film's valence edge less the substrate's.", "conduction_offset_eV": "The film's conduction edge less the substrate's.", "work_of_separation_J_per_m2": "The energy to part the interface into two relaxed slabs, with the film still strained.", "shortest_distance_across_A": "The shortest distance between an atom of the substrate and one of the film.", "interface_dipole_eV": "How far joining raises the film's levels against the substrate's, from where a common vacuum level puts them."}, "search": ["the learned potential PET-MAD, with D3's dispersion, relaxed 32 placings, and has a work of separation of 1.20 J/m² for this one", "LaYO₃ ends, before relaxing and in one cell of its face, in O₂, LaO at 0.8 Å, Y₂ at 1.2 Å, LaO at 1.5 Å", "Nd₂O₂Te ends, before relaxing and in one cell of its face, in O, Nd₂Te at 0.7 Å, O at 1.5 Å, O at 2.9 Å", "the potential has no spin, and was given La in place of Nd"], "other_endings": [], "bonding": "shortest distance across 2.29 Å (Nd–O, the film's atom first); contacts within 1.17 times their covalent radii and 0.7 Å of both atoms' shortest: Nd–O 5.0 per nm² at 2.29–2.88 Å, O–Y 2.0 per nm² at 2.47–2.50 Å, O–La 1.0 per nm² at 2.60 Å, Te–La 3.0 per nm² at 3.36–3.83 Å, Te–Y 1.0 per nm² at 3.38 Å", "structure": {"cell_A": [[5.868, 8.487, 0.0], [-5.868, 8.487, 0.0], [0.0, 0.0, 51.84]], "symbols": "O O O La Y Y La O O O O O O La Y Y La O O O O O O La Y Y La O O O O O O La Y Y La O O O O O O La Y Y La O O O O O O La Y Y La O O O O O O La Y Y La O O O O O O La Y Y La O O O O O O La Y Y La O O O O O O La Y Y La O O O O O O La Y Y La O O O O O O La Y Y La O O O O Nd Te Nd O O Nd Te Nd O O Nd Te Nd O O Nd Te Nd O O Nd Te Nd O O Nd Te Nd O O Nd Te Nd O O Nd Te Nd O O Nd Te Nd O O Nd Te Nd O O Nd Te Nd O O Nd Te Nd O O Nd Te Nd O O Nd Te Nd O O Nd Te Nd O O Nd Te Nd O O Nd Te Nd O O Nd Te Nd O O Nd Te Nd O O Nd Te Nd O O Nd Te Nd O", "substrate_atoms": 120, "positions_from_the_learned_potential_A": [[-0.75, 12.59, 6.55], [-0.75, 8.62, 6.55], [-3.59, 10.61, 7.02], [-0.05, 6.36, 7.2], [-2.77, 8.58, 7.41], [-2.77, 12.63, 7.41], [0.06, 10.61, 7.51], [3.57, 6.36, 7.62], [1.27, 4.88, 8.58], [1.27, 7.86, 8.57], [-1.86, 12.18, 9.28], [-1.86, 9.03, 9.29], [0.77, 2.12, 9.96], [2.8, 6.37, 10.05], [-5.84, 8.5, 10.37], [0.03, 4.23, 10.37], [-2.85, 10.61, 10.73], [-0.72, 14.85, 10.67], [1.81, 4.83, 11.57], [1.81, 7.9, 11.57], [-1.13, 12.14, 12.25], [-1.13, 9.07, 12.25], [-3.7, 10.61, 13.07], [0.09, 6.37, 13.13], [-2.93, 8.49, 13.43], [2.93, 4.24, 13.43], [-0.09, 10.61, 13.73], [3.7, 6.37, 13.79], [1.13, 4.83, 14.61], [1.13, 7.9, 14.61], [-1.81, 12.14, 15.29], [-1.81, 9.07, 15.29], [0.76, 2.12, 16.1], [2.84, 6.37, 16.17], [0.0, 0.0, 16.47], [0.0, 4.24, 16.47], [-2.84, 10.61, 16.77], [-0.76, 14.85, 16.83], [1.81, 4.83, 17.65], [1.81, 7.9, 17.65], [-1.13, 12.14, 18.33], [-1.13, 9.07, 18.33], [-3.61, 10.59, 19.17], [0.08, 6.4, 19.21], [-2.93, 8.48, 19.55], [-2.92, 12.7, 19.48], [-0.07, 10.63, 19.82], [3.68, 6.36, 19.81], [1.16, 4.89, 20.66], [1.17, 7.89, 20.76], [-1.83, 12.19, 21.45], [-1.78, 8.94, 21.64], [0.71, 2.2, 22.03], [2.91, 6.24, 22.13], [5.68, 8.43, 22.57], [0.02, 4.33, 22.42], [-3.07, 10.66, 22.8], [-0.72, 14.76, 22.54], [1.95, 4.65, 23.56], [2.6, 8.43, 23.31], [-0.75, 4.11, 6.55], [5.12, 8.62, 6.55], [2.28, 10.61, 7.02], [-0.05, 14.85, 7.2], [3.1, 8.58, 7.41], [-2.77, 4.14, 7.41], [0.06, 2.12, 7.51], [-2.29, 6.36, 7.62], [1.27, 13.36, 8.58], [-4.6, 7.86, 8.57], [-1.86, 3.69, 9.28], [4.01, 9.03, 9.29], [0.77, 10.61, 9.96], [-3.07, 6.37, 10.05], [0.03, 8.5, 10.37], [0.03, 12.72, 10.37], [3.02, 10.61, 10.73], [-0.72, 6.37, 10.67], [1.81, 13.32, 11.57], [-4.06, 7.9, 11.57], [-1.13, 3.66, 12.25], [4.74, 9.07, 12.25], [2.17, 10.61, 13.07], [0.09, 14.85, 13.13], [2.93, 8.49, 13.43], [-2.93, 4.24, 13.43], [-0.09, 2.12, 13.73], [-2.17, 6.37, 13.79], [1.13, 13.32, 14.61], [-4.74, 7.9, 14.61], [-1.81, 3.66, 15.29], [4.06, 9.07, 15.29], [0.76, 10.61, 16.1], [-3.03, 6.37, 16.17], [0.0, 8.49, 16.47], [0.0, 12.73, 16.47], [3.03, 10.61, 16.77], [-0.76, 6.37, 16.83], [1.81, 13.32, 17.65], [-4.06, 7.9, 17.65], [-1.13, 3.66, 18.33], [4.74, 9.07, 18.33], [2.18, 10.61, 19.16], [0.08, 14.85, 19.23], [2.95, 8.5, 19.48], [-2.91, 4.3, 19.5], [-0.1, 2.11, 19.79], [-2.18, 6.39, 19.91], [0.97, 13.05, 20.49], [-4.77, 7.9, 20.74], [-1.71, 3.64, 21.26], [4.19, 9.26, 21.18], [0.67, 10.57, 22.16], [-2.9, 6.78, 22.51], [0.3, 8.37, 22.69], [0.18, 12.79, 22.43], [2.91, 10.72, 22.6], [-0.67, 6.37, 22.81], [2.13, 13.23, 23.46], [-4.16, 8.59, 23.55], [-0.88, 7.22, 45.29], [-0.88, 9.42, 44.46], [-0.88, 3.57, 44.48], [-2.84, 6.29, 44.51], [-2.84, 8.46, 43.66], [-0.88, 9.79, 42.15], [3.03, 12.04, 41.41], [-0.88, 6.21, 41.4], [-2.84, 8.87, 41.3], [-0.88, 2.59, 40.57], [3.03, 12.44, 39.03], [-2.84, 6.22, 38.25], [-0.88, 8.84, 38.25], [-0.88, 2.98, 38.24], [-0.88, 5.24, 37.47], [-2.84, 6.62, 35.98], [-2.84, 8.88, 35.2], [3.03, 11.51, 35.19], [-0.88, 5.65, 35.19], [-0.88, 7.9, 34.42], [-2.84, 9.29, 32.92], [-0.88, 3.06, 32.15], [-2.84, 5.68, 32.14], [-0.88, 8.31, 32.14], [-0.88, 10.57, 31.37], [-0.88, 3.39, 29.81], [-0.88, 5.59, 29.07], [-2.83, 8.29, 29.09], [3.0, 10.95, 29.02], [-2.86, 4.64, 28.22], [-0.88, 5.95, 26.78], [-0.93, 8.18, 26.24], [-2.79, 10.98, 26.14], [-2.86, 5.01, 25.8], [-2.63, 7.21, 25.1], [3.03, 7.22, 45.29], [3.03, 9.42, 44.46], [-2.84, 12.06, 44.48], [1.07, 6.29, 44.51], [1.07, 8.46, 43.66], [3.03, 9.79, 42.15], [1.07, 3.55, 41.41], [3.03, 6.21, 41.4], [1.07, 8.87, 41.3], [-2.84, 11.08, 40.57], [1.08, 3.96, 39.03], [1.08, 6.22, 38.25], [3.03, 8.84, 38.25], [-2.84, 11.47, 38.24], [3.03, 5.24, 37.47], [1.08, 6.62, 35.98], [1.08, 8.88, 35.2], [1.08, 3.02, 35.19], [3.03, 5.65, 35.19], [3.03, 7.9, 34.42], [1.08, 9.29, 32.92], [-2.84, 11.55, 32.15], [1.08, 5.68, 32.14], [3.03, 8.31, 32.14], [3.03, 10.57, 31.37], [-2.82, 11.96, 29.84], [3.02, 5.68, 29.0], [1.06, 8.31, 29.03], [1.11, 2.48, 29.02], [1.11, 4.68, 28.21], [3.02, 6.18, 26.59], [2.95, 8.35, 25.61], [0.93, 10.95, 25.82], [1.09, 5.16, 25.79], [0.82, 7.47, 25.06], [-4.8, 7.22, 45.29], [-4.8, 9.42, 44.46], [1.07, 12.06, 44.48], [-0.89, 14.78, 44.51], [4.99, 8.46, 43.66], [-4.79, 9.79, 42.15], [-0.88, 12.04, 41.41], [1.07, 14.69, 41.4], [4.98, 8.87, 41.3], [1.08, 11.08, 40.57], [-0.88, 12.44, 39.03], [-0.88, 14.7, 38.25], [-4.79, 8.84, 38.25], [1.08, 11.47, 38.24], [1.08, 13.72, 37.47], [-0.88, 15.11, 35.98], [4.99, 8.88, 35.2], [-0.88, 11.51, 35.19], [1.08, 14.13, 35.19], [-4.79, 7.9, 34.42], [4.99, 9.29, 32.92], [1.08, 11.55, 32.15], [-0.88, 14.17, 32.14], [-4.79, 8.31, 32.14], [1.08, 2.08, 31.37], [1.06, 11.94, 29.83], [1.09, 14.14, 29.02], [4.99, 8.36, 28.85], [-0.89, 11.01, 29.0], [-0.89, 13.26, 28.17], [1.1, 14.58, 26.67], [-4.65, 8.29, 25.8], [-0.84, 2.52, 25.15], [-0.88, 13.79, 25.87], [5.08, 7.54, 24.99]], "relaxed_positions_A": [[-0.75, 12.59, 6.55], [-0.75, 8.62, 6.55], [-3.59, 10.61, 7.02], [-0.05, 6.36, 7.2], [-2.77, 8.58, 7.41], [-2.77, 12.63, 7.41], [0.06, 10.61, 7.51], [3.57, 6.36, 7.62], [1.27, 4.88, 8.58], [1.27, 7.86, 8.57], [-1.86, 12.18, 9.28], [-1.86, 9.03, 9.29], [0.77, 2.12, 9.96], [2.8, 6.37, 10.05], [-5.84, 8.5, 10.37], [0.03, 4.23, 10.37], [-2.85, 10.61, 10.73], [-0.72, 14.85, 10.67], [1.81, 4.83, 11.57], [1.81, 7.9, 11.57], [-1.13, 12.14, 12.25], [-1.13, 9.07, 12.25], [-3.7, 10.61, 13.07], [0.09, 6.37, 13.13], [-2.93, 8.49, 13.43], [2.93, 4.24, 13.43], [-0.09, 10.61, 13.73], [3.7, 6.37, 13.79], [1.13, 4.83, 14.61], [1.13, 7.9, 14.61], [-1.81, 12.14, 15.29], [-1.81, 9.07, 15.29], [0.76, 2.12, 16.1], [2.84, 6.37, 16.17], [0.0, 0.0, 16.47], [0.0, 4.24, 16.47], [-2.84, 10.61, 16.77], [-0.76, 14.85, 16.83], [1.81, 4.83, 17.65], [1.81, 7.9, 17.65], [-1.13, 12.14, 18.33], [-1.13, 9.07, 18.33], [-3.6, 10.59, 19.21], [0.07, 6.4, 19.23], [-2.94, 8.48, 19.56], [-2.91, 12.71, 19.48], [-0.08, 10.62, 19.84], [3.73, 6.36, 19.87], [1.16, 4.85, 20.66], [1.19, 7.89, 20.76], [-1.8, 12.2, 21.44], [-1.76, 8.95, 21.62], [0.64, 2.2, 22.07], [2.91, 6.19, 22.16], [5.61, 8.38, 22.66], [-0.01, 4.33, 22.43], [-3.12, 10.66, 22.77], [-0.78, 14.62, 22.93], [1.91, 4.64, 23.55], [2.73, 8.43, 23.31], [-0.75, 4.11, 6.55], [5.12, 8.62, 6.55], [2.28, 10.61, 7.02], [-0.05, 14.85, 7.2], [3.1, 8.58, 7.41], [-2.77, 4.14, 7.41], [0.06, 2.12, 7.51], [-2.29, 6.36, 7.62], [1.27, 13.36, 8.58], [-4.6, 7.86, 8.57], [-1.86, 3.69, 9.28], [4.01, 9.03, 9.29], [0.77, 10.61, 9.96], [-3.07, 6.37, 10.05], [0.03, 8.5, 10.37], [0.03, 12.72, 10.37], [3.02, 10.61, 10.73], [-0.72, 6.37, 10.67], [1.81, 13.32, 11.57], [-4.06, 7.9, 11.57], [-1.13, 3.66, 12.25], [4.74, 9.07, 12.25], [2.17, 10.61, 13.07], [0.09, 14.85, 13.13], [2.93, 8.49, 13.43], [-2.93, 4.24, 13.43], [-0.09, 2.12, 13.73], [-2.17, 6.37, 13.79], [1.13, 13.32, 14.61], [-4.74, 7.9, 14.61], [-1.81, 3.66, 15.29], [4.06, 9.07, 15.29], [0.76, 10.61, 16.1], [-3.03, 6.37, 16.17], [0.0, 8.49, 16.47], [0.0, 12.73, 16.47], [3.03, 10.61, 16.77], [-0.76, 6.37, 16.83], [1.81, 13.32, 17.65], [-4.06, 7.9, 17.65], [-1.13, 3.66, 18.33], [4.74, 9.07, 18.33], [2.18, 10.6, 19.2], [0.12, 14.85, 19.2], [2.96, 8.49, 19.5], [-2.91, 4.3, 19.49], [-0.11, 2.1, 19.81], [-2.18, 6.39, 19.87], [0.99, 13.08, 20.52], [-4.77, 7.84, 20.79], [-1.7, 3.64, 21.23], [4.22, 9.22, 21.17], [0.68, 10.56, 22.2], [-2.91, 6.81, 22.49], [0.32, 8.37, 22.7], [0.2, 12.76, 22.45], [2.95, 10.73, 22.58], [-0.65, 6.39, 22.75], [2.18, 13.24, 23.45], [-4.2, 8.62, 23.53], [-0.84, 7.26, 45.09], [-0.84, 9.46, 44.26], [-0.84, 3.62, 44.29], [-2.8, 6.33, 44.32], [-2.8, 8.5, 43.47], [-0.84, 9.84, 41.96], [3.07, 12.08, 41.21], [-0.84, 6.25, 41.2], [-2.8, 8.91, 41.1], [-0.84, 2.63, 40.37], [3.07, 12.49, 38.83], [-2.79, 6.26, 38.06], [-0.84, 8.88, 38.05], [-0.84, 3.02, 38.05], [-0.84, 5.28, 37.28], [-2.8, 6.66, 35.78], [-2.79, 8.92, 35.01], [3.07, 11.55, 35.0], [-0.84, 5.69, 35.0], [-0.84, 7.94, 34.23], [-2.8, 9.33, 32.73], [-0.84, 3.1, 31.96], [-2.79, 5.73, 31.95], [-0.84, 8.35, 31.95], [-0.84, 10.61, 31.18], [-0.84, 3.45, 29.66], [-0.84, 5.62, 28.91], [-2.79, 8.34, 28.99], [3.04, 11.04, 28.9], [-2.81, 4.71, 28.09], [-0.84, 6.02, 26.68], [-0.89, 8.23, 26.19], [-2.73, 11.03, 26.08], [-2.81, 5.13, 25.73], [-2.56, 7.31, 25.01], [3.07, 7.26, 45.09], [3.07, 9.46, 44.26], [-2.8, 12.1, 44.29], [1.11, 6.33, 44.32], [1.11, 8.5, 43.47], [3.07, 9.84, 41.96], [1.11, 3.59, 41.21], [3.07, 6.25, 41.2], [1.11, 8.91, 41.1], [-2.8, 11.12, 40.37], [1.12, 4.0, 38.83], [1.12, 6.26, 38.06], [3.07, 8.88, 38.05], [-2.8, 11.51, 38.05], [3.07, 5.28, 37.28], [1.12, 6.66, 35.78], [1.12, 8.92, 35.01], [1.12, 3.06, 35.0], [3.07, 5.69, 35.0], [3.07, 7.94, 34.23], [1.12, 9.33, 32.73], [-2.79, 11.59, 31.96], [1.12, 5.73, 31.95], [3.07, 8.35, 31.95], [3.07, 10.61, 31.18], [-2.78, 12.04, 29.69], [3.07, 5.72, 28.82], [1.1, 8.35, 28.95], [1.15, 2.58, 28.9], [1.14, 4.75, 28.07], [3.05, 6.27, 26.47], [2.97, 8.42, 25.59], [0.98, 11.02, 25.85], [1.12, 5.27, 25.73], [0.85, 7.54, 24.97], [-4.75, 7.26, 45.09], [-4.76, 9.46, 44.26], [1.11, 12.1, 44.29], [-0.85, 14.82, 44.32], [5.03, 8.5, 43.47], [-4.75, 9.84, 41.96], [-0.84, 12.08, 41.21], [1.11, 14.74, 41.2], [5.02, 8.91, 41.1], [1.12, 11.12, 40.37], [-0.84, 12.49, 38.83], [-0.84, 14.75, 38.06], [-4.75, 8.88, 38.05], [1.12, 11.51, 38.05], [1.12, 13.77, 37.28], [-0.84, 15.15, 35.78], [5.03, 8.92, 35.01], [-0.84, 11.55, 35.0], [1.12, 14.17, 35.0], [-4.75, 7.94, 34.23], [5.03, 9.33, 32.73], [1.12, 11.59, 31.96], [-0.84, 14.21, 31.95], [-4.75, 8.35, 31.95], [1.12, 2.12, 31.18], [1.1, 12.02, 29.69], [1.13, 14.18, 28.85], [5.04, 8.44, 28.71], [-0.84, 11.12, 28.88], [-0.84, 13.34, 28.02], [1.16, 14.68, 26.55], [-4.56, 8.38, 25.78], [-0.83, 2.62, 25.22], [-0.81, 13.98, 25.73], [5.12, 7.74, 25.03]], "largest_force_eV_per_A": 0.062}, "notes_on_the_results": {"warnings": ["In the slab of Nd₂O₂Te, the elements' potentials have shifted from the bulk's by amounts that differ by 0.38 eV, and their mean places its edges."]}, "run_times": ["structure search with the learned potential PET-MAD and D3 (225 atoms): 262 s on 16 vCPUs (Intel Xeon).", "r²SCAN+rVV10 potentials and edges of a bulk crystal in our DFT code, 2 runs (5 to 20 atoms): 8 to 9 s each on 16 vCPUs (AMD EPYC, Intel Xeon).", "HSE06 band edges of a bulk crystal in our DFT code (20 atoms): 29 s on 60 vCPUs (AMD EPYC).", "HSE06 band edges of a bulk crystal in our DFT code (5 atoms): 28 s on 16 vCPUs (AMD EPYC).", "r²SCAN+rVV10 relaxation of a slab in our DFT code, 3 runs (105 to 225 atoms): 102 to 1,482 s each on 16 vCPUs (AMD EPYC).", "r²SCAN+rVV10 single point of a slab in our DFT code, 3 runs (105 to 225 atoms): 114 to 232 s each on 16 vCPUs (AMD EPYC, Intel Xeon)."]}